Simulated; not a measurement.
{"formula": "KYTiO4", "space_group": "Pbcm", "property": "Bader charges", "method": {"name": "r²SCAN, with Bader's analysis of the density", "program": "our DFT code", "known_error": "In our tests on over 100 crystals, our DFT code's and VASP's mean charges of an element differed by 0.01 e in the median, and by about 0.3 e at most, in perchlorates, where our DFT code's match a calculation with all the electrons."}, "notes": ["Sites are numbered by element in the order of the structure's list, and are given only where an element's atoms differ by 0.05 e or more.", "A Bader charge is not an oxidation state: in a salt it's usually smaller, and in an alloy it also counts how the atoms share the space.", "Our own script averages the atoms' charges, and gives any maximum of the density on a bond between two like atoms of a non-metal or metalloid to those atoms.", "The remaining notes are on the crystal's structure and ground state.", "The gap in r²SCAN is typically 20 to 30% too narrow, by our tests."], "values": {"mean_charges_e": {"K": 0.84, "Y": 2.22, "Ti": 2.28, "O": -1.33}, "charges_of_unlike_sites_e": {"O1": -1.33, "O2": -1.35, "O3": -1.2, "O4": -1.45}, "mean_basin_volumes_Å3": {"K": 18.5, "Y": 12.4, "Ti": 7.0, "O": 14.1}}, "structure": {"cell": {"a": 12.873, "b": 5.46, "c": 5.357}, "sites": [["K", "4d", 0.0951, 0.0223, 0.25], ["Y", "4d", 0.3985, 0.0269, 0.25], ["Ti", "4d", 0.2549, 0.5075, 0.25], ["O", "4c", 0.272, 0.25, 0], ["O", "4c", 0.6995, 0.25, 0], ["O", "4d", 0.1198, 0.5345, 0.25], ["O", "4d", 0.4389, 0.4278, 0.25]], "relaxed_in": "r²SCAN", "starting_structure": "a guess, made by putting other elements into another crystal's structure, and relaxing or resizing it with learned potentials"}, "ground_state": {"method": "r²SCAN", "program": "our DFT code", "energy_above_hull_meV_per_atom": 0, "magnetic_order": "none"}, "run_times": {"this_property": ["Our DFT code, r²SCAN single point with Bader charges (28 atoms, 100 k-points): 21 s on 16 vCPUs (Intel Xeon)."]}}